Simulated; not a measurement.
{"material": "amorphous Si₂₀Ge₁₇As₅Te₅₈", "family": "chalcogenide glasses", "design": {"Ge": 17, "As": 5, "Sb": 0, "Si": 20, "Ga": 0, "chalcogens": {"Te": 100}}, "nominal_atomic_percent": {"Si": 20, "Ge": 17, "As": 5, "Te": 58.0}, "method": "One small cell of this glass, which a learned potential quenched from the melt. r²SCAN-D3 in the DFT code relaxed the atoms without spin, in a cell whose volume the potential had set, and HSE06 was run on the result. A gap lies between a cell's highest filled and lowest empty levels at Γ. The gap without tail states leaves about four orbitals per hundred atoms out of each band. The formation energy is from the elements' crystals, with no correction. The quench is many orders of magnitude faster than any real melt's, and the glass has no hydrogen or pores, so a deposited film may be denser or lighter. This composition may crystallise or unmix when it is really melted. In tests r²SCAN-D3 lowered the potential's resting cells by 20 to 75 meV/atom, so the potential's structures are approximate.", "check_against_measurements": "None of these values has been checked against measurements.", "atoms_in_the_cell": {"As": 4, "Ge": 14, "Si": 16, "Te": 47}, "shows_crystalline_order": false, "formation_energy_ev_per_atom": 0.042, "r2scan_gap_ev": 0.743, "r2scan_gap_without_tail_states_ev": 1.177, "hse06_gap_ev": 1.08, "hse06_gap_without_tail_states_ev": 1.539, "relaxation": {"converged": true, "steps": 12, "energy_change_ev": -2.156, "largest_force_left_ev_per_angstrom": 0.049}, "structure_from_the_learned_potential": {"cubic_cell_side_angstrom": 14.046, "positions_angstrom": {"As": [[2.013, 4.505, 12.885], [10.217, 1.799, 1.853], [10.17, 10.452, 12.596], [0.681, 7.078, 3.588]], "Ge": [[9.222, 5.328, 10.291], [2.398, 8.91, 3.737], [0.971, 4.694, 9.166], [9.191, 7.976, 4.244], [1.118, 6.766, 12.161], [3.485, 1.886, 13.196], [1.984, 11.733, 8.71], [10.843, 12.009, 9.517], [9.635, 10.547, 7.911], [8.262, 2.05, 7.642], [13.812, 2.768, 10.958], [2.418, 9.051, 8.33], [2.327, 13.708, 10.266], [12.588, 13.797, 9.341]], "Si": [[8.878, 8.631, 9.217], [9.375, 4.965, 3.407], [0.03, 4.579, 0.185], [3.159, 6.408, 6.245], [2.793, 12.552, 4.953], [3.256, 0.424, 2.528], [2.935, 12.214, 13.659], [10.357, 12.405, 3.1], [5.261, 2.228, 9.532], [0.9, 6.602, 5.901], [4.486, 11.239, 1.092], [9.898, 1.64, 4.217], [8.831, 8.707, 11.638], [9.125, 11.074, 4.567], [2.123, 5.282, 2.908], [6.905, 5.724, 9.745]], "Te": [[10.928, 3.774, 5.009], [8.373, 3.612, 1.539], [2.067, 0.913, 4.685], [5.835, 2.859, 11.943], [8.832, 13.651, 1.503], [10.676, 6.875, 2.408], [4.089, 8.715, 5.814], [0.952, 11.067, 4.096], [10.924, 9.621, 5.732], [1.46, 13.847, 0.849], [0.009, 0.017, 11.57], [13.66, 7.107, 0.248], [3.901, 8.874, 1.572], [8.962, 12.372, 11.265], [12.051, 10.053, 10.802], [4.013, 12.281, 7.128], [7.635, 5.971, 4.913], [2.853, 8.652, 11.603], [6.664, 0.265, 8.92], [5.566, 5.714, 11.878], [4.72, 2.159, 1.545], [13.44, 6.533, 10.265], [1.255, 10.667, 12.599], [6.516, 7.961, 8.612], [7.855, 11.904, 6.579], [13.989, 12.788, 7.398], [11.511, 13.847, 4.851], [11.805, 10.868, 1.881], [9.813, 6.542, 12.517], [9.587, 2.718, 10.482], [0.034, 8.564, 7.196], [10.324, 6.697, 8.365], [14.022, 4.426, 6.706], [4.381, 13.395, 11.925], [6.48, 8.831, 12.677], [3.473, 5.621, 0.756], [3.874, 4.608, 4.654], [11.939, 2.336, 8.892], [2.826, 1.912, 8.96], [6.751, 11.297, 13.98], [7.593, 9.713, 3.143], [6.216, 4.018, 7.929], [3.284, 6.107, 8.745], [4.85, 12.536, 3.284], [0.446, 3.455, 2.414], [12.197, 3.434, 13.031], [7.542, 1.438, 5.027]]}}, "structure_relaxed_by_dft": {"cubic_cell_side_angstrom": 14.046, "positions_angstrom": {"As": [[1.811, 4.653, 12.942], [10.643, 1.121, 2.069], [10.362, 10.478, 12.396], [0.492, 7.643, 3.474]], "Ge": [[9.115, 5.265, 10.354], [2.312, 9.26, 3.65], [0.666, 4.719, 8.619], [8.895, 7.483, 4.085], [0.891, 6.85, 12.099], [3.788, 1.874, 13.377], [1.723, 12.062, 8.838], [10.835, 12.095, 9.043], [9.478, 10.304, 7.858], [8.371, 1.996, 7.354], [13.77, 3.322, 11.125], [2.552, 9.369, 8.42], [2.386, 13.992, 10.371], [12.593, 13.983, 9.846]], "Si": [[8.808, 8.481, 9.314], [9.668, 4.41, 3.478], [13.779, 4.804, 0.152], [2.811, 6.747, 6.14], [2.988, 12.668, 5.032], [3.836, 0.588, 2.617], [2.974, 12.386, 13.778], [10.552, 11.779, 3.199], [5.532, 2.106, 9.52], [0.597, 7.317, 5.826], [4.486, 11.194, 1.108], [9.873, 1.057, 4.293], [9.026, 8.627, 11.705], [8.977, 10.658, 4.505], [1.713, 5.62, 2.94], [6.817, 5.663, 9.707]], "Te": [[10.971, 3.107, 5.209], [9.099, 3.103, 1.402], [2.83, 1.156, 4.855], [6.273, 2.848, 11.891], [9.134, 13.088, 1.52], [10.856, 6.491, 2.706], [4.05, 8.89, 5.632], [1.035, 11.531, 3.896], [10.511, 8.943, 5.744], [1.87, 0.238, 1.012], [0.36, 0.589, 11.929], [13.393, 7.349, 0.068], [3.6, 8.893, 1.387], [8.844, 12.067, 10.894], [12.117, 10.117, 10.449], [3.938, 12.342, 7.322], [7.565, 5.317, 4.546], [2.529, 8.889, 11.555], [6.871, 0.152, 8.782], [5.309, 5.434, 11.696], [5.538, 1.888, 1.413], [13.23, 6.35, 10.217], [1.114, 11.091, 12.578], [6.381, 7.95, 8.785], [7.616, 11.522, 6.461], [0.157, 13.873, 7.73], [11.458, 13.283, 5.041], [12.169, 10.235, 2.251], [9.769, 6.36, 12.593], [9.502, 2.682, 10.441], [0.115, 9.309, 7.294], [10.138, 6.522, 8.352], [13.432, 5.236, 6.285], [4.476, 13.526, 12.044], [6.878, 8.548, 13.096], [3.268, 5.433, 0.924], [3.466, 4.865, 4.614], [11.965, 2.584, 9.132], [3.064, 2.214, 9.204], [6.614, 11.237, 13.789], [7.518, 9.319, 2.939], [6.262, 3.915, 7.867], [2.992, 6.278, 8.583], [5.07, 12.457, 3.336], [13.962, 3.902, 2.483], [12.007, 3.403, 13.136], [7.437, 1.199, 4.859]]}}, "run_times": ["a learned potential's quench at 0.5 K/ps in LAMMPS, 4 melts to a run, 4 runs (400 atoms): 6,121 to 6,643 s each on 4 vCPUs (AMD EPYC).", "a learned potential's quench of 6 small cells in LAMMPS (81 atoms): 235 s on 4 vCPUs (AMD EPYC).", "r²SCAN-D3 relaxation, 6 runs (79 to 81 atoms): 165 to 563 s each on 16 vCPUs (AMD EPYC, Intel Xeon).", "r²SCAN-D3 single point, 6 runs (79 to 81 atoms): 15 to 38 s each on 16 vCPUs (AMD EPYC, Intel Xeon).", "HSE06 single point, 6 runs (79 to 81 atoms): 27 to 94 s each on 16 vCPUs (AMD EPYC, Intel Xeon)."]}